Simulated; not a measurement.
{"reaction": "Ir(acac)(CO) + CH4 → IrH(acac)(CH3)(CO)", "what": "Oxidative addition in the gas: the metal inserts into the C–H bond of CH4.", "abbreviations": {"acac": "acetylacetonate, C5H7O2"}, "about": "One reaction of two uncharged molecules in the gas. The first is a precursor for atomic layer or chemical vapour deposition, a fragment of one or the product of its earlier exchanges, and the other a co-reactant, etchant, by-product or radical that it may meet. Such reactions run where doses overlap, and are only analogues of those on a surface. The reaction was listed by rule, so the same pair may react faster in another way, and its molecules may never have been made. Each is taken as a monomer, though some, such as BH3 and many of Al's, dimerise. Formulas show which atoms are joined, and no multiple bonds.", "method": {"program": "PySCF 2.15.1, in Gaussian basis sets with density fitting. Elements beyond Kr have scalar-relativistic core potentials, and lighter ones no relativity.", "search": "The learned potential OrbMol-v2 searched each molecule's shapes, conformers and spins. It sought the path from random guesses with the bonds half made, and by drawing the free molecules together, and followed each saddle down on both sides. Isomers of one complex are taken to interconvert freely.", "structures": "The lowest few forms of each molecule and the lowest path's saddles were relaxed in ωB97X-D3(BJ), in def2-TZVP with def2-SVP on C and H. So were that path's intermediates, and the reactants' complex and the deepest one where the potential binds them by over 34 kJ/mol, in one whole spin. That functional also gave the harmonic vibrations (by finite differences), the dipoles, the Mayer bond orders and the Hirshfeld charges, whose free atoms are spherical, spin-restricted Hartree–Fock ones.", "energies": "Single points on those structures in def2-TZVPD, with no counterpoise correction. ωB97M-V is the main method, and each molecule has the spin that is lowest in it. Open shells are unrestricted, and so is a singlet saddle, pair's complex or molecule with a partly filled d shell, where ωB97X-D3(BJ) finds that lower. Those states were tested for stability only in that functional, from which the others start. The d⁰ molecules of Cr, Ru and Os were tested too, unless a doubt says otherwise, but are taken as open shells only where all four functionals prefer that by 8 kJ/mol or more, since exact exchange favours it. Other singlet molecules are restricted and untested. r²SCAN has no exact exchange, and usually puts barriers too low. Spin–orbit coupling is left out, but for the levels of free O, OH and halogen atoms, which are from separate first-order PBE0 runs in our DFT code.", "thermal_terms": "Ideal gases at 1 bar, of rigid rotors with unscaled harmonic vibrations, each in one conformer. The entropy of modes under about 100 cm⁻¹ is damped by Grimme's formula. All the methods share these terms.", "rates": "Transition-state theory from the free reactants over each saddle, with Eckart's tunnelling. That is in series with their meeting, as hard spheres 5 Å across, and with the products' parting, by detailed balance with such a meeting (or for a single product, with its falling apart at kT/h). They're forward rates, in the limit of high pressure, with any complex in a steady state. An error of 10 kJ/mol changes one eightfold at 300 °C. The shared entropies' error can be tenfold too, and isn't in the spread."}, "known_errors": ["Against measurements on small molecules, ωB97M-V missed three of our five marks. Its reaction enthalpies are off by 7 kJ/mol on average (8%) in 27 cases with no transition metal, which passed, and by 20 (24%) in 14 with one, which missed. Its 16 rates of abstraction are off threefold on average, which passed. Its 12 other rates are off twentyfold, and their changes between like cases by 106%, which missed. The worst are its only two of transition metals: Ti(NMe2)4 with NH3 is ten million times too slow, for no known reason, and Fe(CO)4 with H2, which changes spin, 20,000 times too fast. Its 20 activation energies are off by 7 kJ/mol (42%), which missed. In that order CCSD(T), which lacks that Ti case, is off by 6%, 16%, elevenfold, eightfold and 21%. Four more cases have no calculated rate. Nearly all the rates are of silanes and germanes, and none is of Mo, W, Ru, Rh or Ir, nor of an exchange between centres, a silylation, an addition to an oxo or a transfer of O.", "In 47 random cases with a rate, most of them small, a separate search from other random starts gave one over ten times higher in 1 (2%), by 300,000 times, and over ten times lower in 2.", "DFT refines only the potential's lowest saddle for a stage, unless that fails. "], "molecules": {"Ir(acac)(CO)": {"spin": "singlet", "charges_e": ["Ir +0.11"], "dipole_D": 4.44, "symmetry_number": 1}, "CH4": {"spin": "singlet", "reacting_bonds": ["C–H 1.10 Å, order 1.00"], "dipole_D": 0.0, "symmetry_number": 12}, "IrH(acac)(CH3)(CO)": {"spin": "singlet", "reacting_bonds": ["Ir–C 2.06 Å, order 1.00", "Ir–H 1.53 Å, order 0.97"], "charges_e": ["Ir +0.27"], "dipole_D": 3.68, "symmetry_number": 1}}, "the_parted_bond_in_the_product": "C–H 2.52 Å, order 0.03", "reaction_enthalpy_at_298_K_kJ_mol": {"ωB97M-V": -117.1, "PW6B95-D3(BJ)": -105.5, "PBE0-D3(BJ)": -120.4, "r²SCAN-D4": -124.9, "range": "19.4 kJ/mol, 17% of their mean size", "signs": "agree"}, "of_which_zero_point_kJ_mol": 0.7, "reaction_entropy_at_298_K_J_mol_K": -132.3, "ωB97M-V_reaction_free_energy_at_1_bar_kJ_mol": {"100 °C": -67.4, "200 °C": -54.0, "300 °C": -40.8, "400 °C": -27.8}, "paths": [{"whole_spin": "singlet", "tries": 100, "path": "The lowest found. A lower one may exist.", "stages": [{"no_barrier": "On the potential the free reactants can fall together into an intermediate with both the old and the new bonds with no barrier. ωB97X-D3(BJ) single points at 21 places on that approach, from +4 to -90 kJ/mol over those molecules in their lowest spins, show none over 4 kJ/mol, though one between two of them wouldn't show, and that functional and basis tend to bind more than ωB97M-V does."}, {"saddle_between": "an intermediate with both the old and the new bonds and the product, by descents on the potential, whose saddle is like this one", "imaginary_mode_cm-1": "564i", "enthalpy_over_the_free_reactants_at_298_K_kJ_mol": {"ωB97M-V": -83.6, "PW6B95-D3(BJ)": -76.9, "PBE0-D3(BJ)": -91.7, "r²SCAN-D4": -92.7, "range": "15.8 kJ/mol, 18% of their mean size", "signs": "agree"}, "of_which_zero_point_kJ_mol": -0.1, "entropy_at_298_K_J_mol_K": -138.3, "parting": ["C–H 1.40 Å, order 0.40"], "forming": ["Ir–C 2.18 Å, order 0.65", "Ir–H 1.60 Å, order 0.62"], "charge_on_the_first_reactants_atoms_e": -0.07, "structure_Å": "Ir 0.00 0.00 0.00; C 1.05 -4.21 -0.24; H 0.55 -5.10 -0.65; H 1.24 -4.35 0.83; H 2.03 -4.08 -0.73; C 0.24 -2.95 -0.43; O 0.79 -1.89 0.02; C -1.01 -3.02 -1.07; H -1.35 -4.00 -1.41; C -1.85 -1.92 -1.32; C -3.16 -2.14 -2.04; H -3.98 -1.79 -1.40; H -3.17 -1.52 -2.95; H -3.32 -3.19 -2.31; O -1.63 -0.71 -0.99; C -0.66 1.70 0.00; O -1.07 2.78 0.00; C 2.01 0.64 0.53; H 2.23 1.11 -0.44; H 2.29 1.36 1.31; H 2.62 -0.27 0.65; H 0.87 0.38 1.29"}], "lowest_complexes_found": [{"what": "an intermediate with both the old and the new bonds", "enthalpy_over_the_free_reactants_at_298_K_kJ_mol": {"ωB97M-V": -82.4, "PW6B95-D3(BJ)": -77.0, "PBE0-D3(BJ)": -86.7, "r²SCAN-D4": -84.9, "range": "9.7 kJ/mol, 12% of their mean size", "signs": "agree"}, "entropy_at_298_K_J_mol_K": -130.7, "parting": ["C–H 1.19 Å, order 0.69"], "forming": ["Ir–C 2.34 Å, order 0.36", "Ir–H 1.75 Å, order 0.35"], "charge_on_the_first_reactants_atoms_e": -0.12}]}], "rates": {"°C": [100, 200, 300, 400], "log10_rate_constant_cm3_per_molecule_and_s": {"ωB97M-V": [-9.2, -9.2, -9.2, -9.1], "PW6B95-D3(BJ)": [-9.2, -9.2, -9.2, -9.1], "PBE0-D3(BJ)": [-9.2, -9.2, -9.2, -9.1], "r²SCAN-D4": [-9.2, -9.2, -9.2, -9.1], "range": [0.0, 0.0, 0.0, 0.0]}, "ωB97M-V_log10_chance_per_collision": [0.0, 0.0, 0.0, 0.0], "ωB97M-V_limited_at_300_°C_by": "the reactants' meeting, so this is only a ceiling, and the need to line up can make the real rate far lower", "ωB97M-V_tunnelling_factor_at_the_highest_saddle": [1.0, 1.0, 1.0, 1.0]}, "doubts": ["A single product has to lose its energy in collisions, so at a reactor's low pressure the rate can be far lower, or the product may fall apart in another way.", "Some of these results are doubtful; see the notes after them."], "notes_on_the_results": {"doubts": ["Its highest saddle lies below the free reactants in electronic energy, where transition-state theory overstates the rate."]}, "run_times": ["search over shapes, conformers and spins, with the learned potential OrbMol-v2, 3 runs (5 to 22 atoms): 9 to 128 s each on 4 vCPUs (AMD EPYC, Intel Xeon).", "ωB97X-D3(BJ) relaxations and vibrations, and single points in four functionals, in PySCF, 2 runs (17 to 22 atoms): 3,532 to 4,318 s each on 8 vCPUs (AMD EPYC).", "ωB97X-D3(BJ) relaxations and vibrations, and single points in four functionals, in PySCF (5 atoms): 15 s on 4 vCPUs (AMD EPYC).", "search for a reaction's path, with the learned potential OrbMol-v2 (22 atoms): 626 s on 16 vCPUs (AMD EPYC).", "ωB97X-D3(BJ) single points along a path, in PySCF (22 atoms): 947 s on 8 vCPUs (AMD EPYC).", "ωB97X-D3(BJ) saddle search and vibrations, and single points in four functionals, in PySCF (22 atoms): 2,304 s on 8 vCPUs (AMD EPYC).", "ωB97X-D3(BJ) relaxation of a complex, its vibrations, and single points in four functionals, in PySCF, 2 runs (22 atoms): 2,619 to 2,781 s each on 8 vCPUs (AMD EPYC, Intel Xeon)."]}